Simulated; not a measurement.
{"series": "Thermal ALD from Ti(CH3)2Cp2 and SiH2I2", "what_changes": "the film or its face", "about": "These values are gathered from the members' own records, and the series may have further members that aren't given here. A pair of members is compared in the methods that have both. The methods disagree on it if two put it in opposite orders, each by more than any stated margin, and it's otherwise too close to tell if one is within that margin. Signs are counted likewise. A percentage is null where the mean size is within the margin. Agreement between methods doesn't show that they're right.", "quantities": [{"quantity": "the lowest temperature at which one dose of the precursor by itself leaves a C atom a nm² in broken ligands, in K", "methods_and_checks": ["Our own mean-field simulations of thermal ALD on one face of the film, every 25 °C from 50 to 650 °C, with rate constants from plane-wave DFT: rev-vdW-DF2's structures and vibrations, and each functional's single points. Doses are 10 Pa of the precursor for 2 s and 100 Pa of each co-reactant for 10 s. optB88-vdW is close kin to rev-vdW-DF2, and RPBE has no dispersion, which can give a molecule a false barrier to landing. The model has only the film's own surface and buries free carbon only where a quantity says so, so it can miss the decomposition that ends a real window. It assumes that by-products never return, so that an uphill cycle can run, that a dose of Si or B limits itself, and that just one layer of a compound film can react in a cycle, and mixes freely. It also assumes that H and a co-reactant's own species don't crowd the precursor's, though in DFT's layers they do. Many windows rest on that, so a note gives rev-vdW-DF2's value with shared crowding where it differs. Each cycle has its own list of steps, whose choice can change a carbon-bearing precursor's growth hundreds of times, and decide whether there is any. A full layer can jam, since a step's products need their whole size in it, which can give a false lack of growth. Growth can be very sensitive to those sizes: making one residue 7% smaller cut one cycle's a hundredfold, and giving fragments that differ only in H their own sizes, in place of one, moved some onsets by over 200 K, in several functionals alike. Growth counts as the film's where it's near its composition, the precursor doesn't go on depositing with its residues, and no one foreign solid stays favoured, with over one atom a nm² of its foreign elements on the face, through all the doses (in unlimited growth, the precursor's) of the last cycle, or of most of the last ones where they swing. One usually is after some dose, so a real film may be impure. Growth doesn't count as self-limited where a longer dose of the precursor, or of a co-reactant with Al or Zn, was found to raise the deposit steeply, to several layers. All four functionals put every checked deposition from a halide, a carbonyl or RuO4 too far uphill, by about half of its enthalpy's mean size, so a lack of growth, or etching, may be false even where they agree. This model missed our pass mark against published processes (70% of each outcome right, and temperatures within 50 K, better than guessing their median and 75% in order). So did an earlier version, whose cases guided its changes. It ran at its own doses, on flat faces, and is fitted to no case, but wasn't built blind to any. Growth counted, self-limited or not, at any temperature that the paper tried, unless one foreign solid stayed favoured. The figures are rev-vdW-DF2's. Its new cases are too few for a pass. Of 6 processes that grew the metal, it grew it in 3, but all of those are just old cases with one more dose. In 6 that grew an oxide or a nitride, it grew no metal, but nothing else either. For 7 precursors, its temperatures of decomposition were a mean 219 K from the published ones (42% of the absolute temperature; +162 K with its sign), or 120 K (23%; +40 K) if their carbon can become graphite, against 85 K for guessing their median. Many of the published ones are only upper bounds, and one is disputed. On the old cases, which are no test of the changes, it grew the metal in 19 of the 24 that did (RPBE in 4, and rev-vdW-DF2 in 2 if every adsorbate crowds every other), and wrongly in 3 of the 11 that didn't. It was off by 78 K (16%; +58 K) in 18 lowest reported temperatures of growth, against 47 K for guessing, and by 267 K (50%; +255 K) in 8 of decomposition, or 126 K (24%; +37 K) with graphite, against 86 K. Temperatures outside 50 to 650 °C count as those ends, and without graphite 9 of the 15 precursors didn't decompose below 650 °C. Most of the processes that grew the metal burn the ligands of Ru, Rh or Ir, and none confirms the model's growth from a chloride, or of a silicide or an aluminide. The model also missed our pass mark on published processes for Co, Cu, Ni, Pt, W and four nitrides, with no silicide or aluminide among them. They were listed beforehand, but the model was then changed after runs on closely related cycles, and a few weren't calculated. In rev-vdW-DF2 it grew the metal in 13 of 15 that did (7 if every adsorbate crowds every other, and 4 in RPBE), though two of those were only a Cu precursor's own decomposition. The count stayed at 13 until more of nitrogen's steps were added, which made it 14, but that came after these results had been seen, so the gain is no test. It grew the metal in just 2 of 12 more that had been set aside as poorer tests. It grew a conducting nitride in 2 of 10 that did, and only from 450 °C. Of 28 that gave an oxide, another nitride or nothing, it wrongly grew the conductor in 11 (4 with that crowding), and nothing in 14. With O₂ or O₃ as the only co-reactant, all 12 processes of Co, Cu, Ni and W really gave oxides, but it gave the metal in 7. It was off by a mean 122 K (23% of the absolute temperature; +89 K with its sign) in 11 lowest reported temperatures of growth, most of all on the nitrides, against 79 K for guessing their median. In 11 temperatures of decomposition, many only bounds and none on Cu or Ni, it was off by 264 K (51%; +264 K), or 135 K (26%; +84 K) with graphite, against 66 K. Those figures count as 650 °C the 2 that didn't grow below that, and the 7 that didn't decompose (1 with graphite)."], "members": [{"member": "C49-TiSi₂(021)", "note": "None up to 923 K in RPBE. Perhaps lower in rev-vdW-DF2, r²SCAN+rVV10 and optB88-vdW. The precursor's carbon has no sink in the model's main runs, so any that stays shuts the face, and limits the growth by assumption. A lack of deposition by the precursor alone, or a window's upper end, is therefore no sign that it's stable. In the other limit, if its carbon can also become graphite with no barrier, which may be too easy, the precursor alone first goes on depositing at 500 °C in rev-vdW-DF2. Only bare C atoms and chains become graphite, so any other fragments can jam the face, and delay that by over 100 K.", "rev-vdW-DF2": 323.0, "r²SCAN+rVV10": 323.0, "optB88-vdW": 323.0}, {"member": "C54-TiSi₂(111)", "note": "None up to 923 K in RPBE. Perhaps lower in rev-vdW-DF2, r²SCAN+rVV10 and optB88-vdW. The precursor's carbon has no sink in the model's main runs, so any that stays shuts the face, and limits the growth by assumption. A lack of deposition by the precursor alone, or a window's upper end, is therefore no sign that it's stable. In the other limit, if its carbon can also become graphite with no barrier, which may be too easy, the precursor alone first goes on depositing at 475 °C in rev-vdW-DF2. Only bare C atoms and chains become graphite, so any other fragments can jam the face, and delay that by over 100 K.", "rev-vdW-DF2": 323.0, "r²SCAN+rVV10": 323.0, "optB88-vdW": 323.0}, {"member": "C54-TiSi₂(131)", "note": "Perhaps lower in rev-vdW-DF2, r²SCAN+rVV10, optB88-vdW and RPBE. The precursor's carbon has no sink in the model's main runs, so any that stays shuts the face, and limits the growth by assumption. A lack of deposition by the precursor alone, or a window's upper end, is therefore no sign that it's stable. In the other limit, if its carbon can also become graphite with no barrier, which may be too easy, the precursor alone first goes on depositing at 375 °C in rev-vdW-DF2. Only bare C atoms and chains become graphite, so any other fragments can jam the face, and delay that by over 100 K.", "rev-vdW-DF2": 323.0, "r²SCAN+rVV10": 323.0, "optB88-vdW": 323.0, "RPBE": 323.0}, {"member": "TiSi(210)", "note": "None up to 923 K in RPBE. Perhaps lower in rev-vdW-DF2. With shared crowding, 373 K. Any metal from the precursor by itself grows at this compound face's rates, though it would soon cover the face, so such growth may be false. The precursor's carbon has no sink in the model's main runs, so any that stays shuts the face, and limits the growth by assumption. A lack of deposition by the precursor alone, or a window's upper end, is therefore no sign that it's stable. In the other limit, if its carbon can also become graphite with no barrier, which may be too easy, the precursor alone first goes on depositing at 325 °C in rev-vdW-DF2. Only bare C atoms and chains become graphite, so any other fragments can jam the face, and delay that by over 100 K.", "rev-vdW-DF2": 323.0, "r²SCAN+rVV10": 373.0, "optB88-vdW": 348.0}, {"member": "Ti₅Si₃(0001)", "note": "None up to 923 K in RPBE. Perhaps lower in rev-vdW-DF2, r²SCAN+rVV10 and optB88-vdW. With shared crowding, 348 K. The precursor's carbon has no sink in the model's main runs, so any that stays shuts the face, and limits the growth by assumption. A lack of deposition by the precursor alone, or a window's upper end, is therefore no sign that it's stable. In the other limit, if its carbon can also become graphite with no barrier, which may be too easy, the precursor alone still stops up to 650 °C in rev-vdW-DF2. Other residues, or fragments that don't reach bare C, can still shut the face, so that is no sign of stability either.", "rev-vdW-DF2": 323.0, "r²SCAN+rVV10": 323.0, "optB88-vdW": 323.0}], "agreement": {"margin": 25.0, "all methods but RPBE": {"on_each_member's_sign": {"agree": 5, "disagree": 0}, "on_each_pair's_order": {"agree": 0, "disagree": 0, "too_close_to_tell": 10}}, "all methods": {"on_each_member's_sign": {"agree": 5, "disagree": 0}, "on_each_pair's_order": {"agree": 0, "disagree": 0, "too_close_to_tell": 10}}, "r²SCAN+rVV10 against rev-vdW-DF2": {"on_each_member's_sign": {"agree": 5, "disagree": 0}, "on_each_pair's_order": {"agree": 0, "disagree": 0, "too_close_to_tell": 10}, "mean_difference": 10.0, "mean_absolute_difference_as_percent_of_the_mean_size": 3.1, "mean_absolute_difference_in_changes_between_members_as_percent_of_their_mean_size": null}, "optB88-vdW against rev-vdW-DF2": {"on_each_member's_sign": {"agree": 5, "disagree": 0}, "on_each_pair's_order": {"agree": 0, "disagree": 0, "too_close_to_tell": 10}, "mean_difference": 5.0, "mean_absolute_difference_as_percent_of_the_mean_size": 1.5, "mean_absolute_difference_in_changes_between_members_as_percent_of_their_mean_size": null}}}, {"quantity": "the lowest temperature at which the precursor by itself goes on depositing if its carbon can also become graphite with no barrier, in K", "methods_and_checks": ["Our own mean-field simulations of thermal ALD on one face of the film, every 25 °C from 50 to 650 °C, with rate constants from plane-wave DFT: rev-vdW-DF2's structures and vibrations, and each functional's single points. Doses are 10 Pa of the precursor for 2 s and 100 Pa of each co-reactant for 10 s. optB88-vdW is close kin to rev-vdW-DF2, and RPBE has no dispersion, which can give a molecule a false barrier to landing. The model has only the film's own surface and buries free carbon only where a quantity says so, so it can miss the decomposition that ends a real window. It assumes that by-products never return, so that an uphill cycle can run, that a dose of Si or B limits itself, and that just one layer of a compound film can react in a cycle, and mixes freely. It also assumes that H and a co-reactant's own species don't crowd the precursor's, though in DFT's layers they do. Many windows rest on that, so a note gives rev-vdW-DF2's value with shared crowding where it differs. Each cycle has its own list of steps, whose choice can change a carbon-bearing precursor's growth hundreds of times, and decide whether there is any. A full layer can jam, since a step's products need their whole size in it, which can give a false lack of growth. Growth can be very sensitive to those sizes: making one residue 7% smaller cut one cycle's a hundredfold, and giving fragments that differ only in H their own sizes, in place of one, moved some onsets by over 200 K, in several functionals alike. Growth counts as the film's where it's near its composition, the precursor doesn't go on depositing with its residues, and no one foreign solid stays favoured, with over one atom a nm² of its foreign elements on the face, through all the doses (in unlimited growth, the precursor's) of the last cycle, or of most of the last ones where they swing. One usually is after some dose, so a real film may be impure. Growth doesn't count as self-limited where a longer dose of the precursor, or of a co-reactant with Al or Zn, was found to raise the deposit steeply, to several layers. All four functionals put every checked deposition from a halide, a carbonyl or RuO4 too far uphill, by about half of its enthalpy's mean size, so a lack of growth, or etching, may be false even where they agree. This model missed our pass mark against published processes (70% of each outcome right, and temperatures within 50 K, better than guessing their median and 75% in order). So did an earlier version, whose cases guided its changes. It ran at its own doses, on flat faces, and is fitted to no case, but wasn't built blind to any. Growth counted, self-limited or not, at any temperature that the paper tried, unless one foreign solid stayed favoured. The figures are rev-vdW-DF2's. Its new cases are too few for a pass. Of 6 processes that grew the metal, it grew it in 3, but all of those are just old cases with one more dose. In 6 that grew an oxide or a nitride, it grew no metal, but nothing else either. For 7 precursors, its temperatures of decomposition were a mean 219 K from the published ones (42% of the absolute temperature; +162 K with its sign), or 120 K (23%; +40 K) if their carbon can become graphite, against 85 K for guessing their median. Many of the published ones are only upper bounds, and one is disputed. On the old cases, which are no test of the changes, it grew the metal in 19 of the 24 that did (RPBE in 4, and rev-vdW-DF2 in 2 if every adsorbate crowds every other), and wrongly in 3 of the 11 that didn't. It was off by 78 K (16%; +58 K) in 18 lowest reported temperatures of growth, against 47 K for guessing, and by 267 K (50%; +255 K) in 8 of decomposition, or 126 K (24%; +37 K) with graphite, against 86 K. Temperatures outside 50 to 650 °C count as those ends, and without graphite 9 of the 15 precursors didn't decompose below 650 °C. Most of the processes that grew the metal burn the ligands of Ru, Rh or Ir, and none confirms the model's growth from a chloride, or of a silicide or an aluminide. The model also missed our pass mark on published processes for Co, Cu, Ni, Pt, W and four nitrides, with no silicide or aluminide among them. They were listed beforehand, but the model was then changed after runs on closely related cycles, and a few weren't calculated. In rev-vdW-DF2 it grew the metal in 13 of 15 that did (7 if every adsorbate crowds every other, and 4 in RPBE), though two of those were only a Cu precursor's own decomposition. The count stayed at 13 until more of nitrogen's steps were added, which made it 14, but that came after these results had been seen, so the gain is no test. It grew the metal in just 2 of 12 more that had been set aside as poorer tests. It grew a conducting nitride in 2 of 10 that did, and only from 450 °C. Of 28 that gave an oxide, another nitride or nothing, it wrongly grew the conductor in 11 (4 with that crowding), and nothing in 14. With O₂ or O₃ as the only co-reactant, all 12 processes of Co, Cu, Ni and W really gave oxides, but it gave the metal in 7. It was off by a mean 122 K (23% of the absolute temperature; +89 K with its sign) in 11 lowest reported temperatures of growth, most of all on the nitrides, against 79 K for guessing their median. In 11 temperatures of decomposition, many only bounds and none on Cu or Ni, it was off by 264 K (51%; +264 K), or 135 K (26%; +84 K) with graphite, against 66 K. Those figures count as 650 °C the 2 that didn't grow below that, and the 7 that didn't decompose (1 with graphite)."], "members": [{"member": "C49-TiSi₂(021)", "note": "No temperature can be given in RPBE. With shared crowding, none. The precursor's carbon has no sink in the model's main runs, so any that stays shuts the face, and limits the growth by assumption. A lack of deposition by the precursor alone, or a window's upper end, is therefore no sign that it's stable. In the other limit, if its carbon can also become graphite with no barrier, which may be too easy, the precursor alone first goes on depositing at 500 °C in rev-vdW-DF2. Only bare C atoms and chains become graphite, so any other fragments can jam the face, and delay that by over 100 K.", "rev-vdW-DF2": 773.0, "r²SCAN+rVV10": 798.0, "optB88-vdW": 748.0}, {"member": "C54-TiSi₂(111)", "note": "No temperature can be given in RPBE. The precursor's carbon has no sink in the model's main runs, so any that stays shuts the face, and limits the growth by assumption. A lack of deposition by the precursor alone, or a window's upper end, is therefore no sign that it's stable. In the other limit, if its carbon can also become graphite with no barrier, which may be too easy, the precursor alone first goes on depositing at 475 °C in rev-vdW-DF2. Only bare C atoms and chains become graphite, so any other fragments can jam the face, and delay that by over 100 K.", "rev-vdW-DF2": 748.0, "r²SCAN+rVV10": 748.0, "optB88-vdW": 723.0}, {"member": "C54-TiSi₂(131)", "note": "The precursor's carbon has no sink in the model's main runs, so any that stays shuts the face, and limits the growth by assumption. A lack of deposition by the precursor alone, or a window's upper end, is therefore no sign that it's stable. In the other limit, if its carbon can also become graphite with no barrier, which may be too easy, the precursor alone first goes on depositing at 375 °C in rev-vdW-DF2. Only bare C atoms and chains become graphite, so any other fragments can jam the face, and delay that by over 100 K.", "rev-vdW-DF2": 648.0, "r²SCAN+rVV10": 673.0, "optB88-vdW": 623.0, "RPBE": 773.0}, {"member": "TiSi(210)", "note": "No temperature can be given in RPBE. Any metal from the precursor by itself grows at this compound face's rates, though it would soon cover the face, so such growth may be false. The precursor's carbon has no sink in the model's main runs, so any that stays shuts the face, and limits the growth by assumption. A lack of deposition by the precursor alone, or a window's upper end, is therefore no sign that it's stable. In the other limit, if its carbon can also become graphite with no barrier, which may be too easy, the precursor alone first goes on depositing at 325 °C in rev-vdW-DF2. Only bare C atoms and chains become graphite, so any other fragments can jam the face, and delay that by over 100 K.", "rev-vdW-DF2": 598.0, "r²SCAN+rVV10": 623.0, "optB88-vdW": 598.0}, {"member": "Ti₅Si₃(0001)", "note": "No temperature can be given in rev-vdW-DF2, r²SCAN+rVV10, optB88-vdW and RPBE. The precursor's carbon has no sink in the model's main runs, so any that stays shuts the face, and limits the growth by assumption. A lack of deposition by the precursor alone, or a window's upper end, is therefore no sign that it's stable. In the other limit, if its carbon can also become graphite with no barrier, which may be too easy, the precursor alone still stops up to 650 °C in rev-vdW-DF2. Other residues, or fragments that don't reach bare C, can still shut the face, so that is no sign of stability either."}], "agreement": {"margin": 25.0, "all methods but RPBE": {"on_each_member's_sign": {"agree": 4, "disagree": 0}, "on_each_pair's_order": {"agree": 4, "disagree": 0, "too_close_to_tell": 2}}, "all methods": {"on_each_member's_sign": {"agree": 4, "disagree": 0}, "on_each_pair's_order": {"agree": 4, "disagree": 0, "too_close_to_tell": 2}}, "r²SCAN+rVV10 against rev-vdW-DF2": {"on_each_member's_sign": {"agree": 4, "disagree": 0}, "on_each_pair's_order": {"agree": 5, "disagree": 0, "too_close_to_tell": 1}, "mean_difference": 18.8, "mean_absolute_difference_as_percent_of_the_mean_size": 2.7, "mean_absolute_difference_in_changes_between_members_as_percent_of_their_mean_size": 12.0}, "optB88-vdW against rev-vdW-DF2": {"on_each_member's_sign": {"agree": 4, "disagree": 0}, "on_each_pair's_order": {"agree": 4, "disagree": 0, "too_close_to_tell": 2}, "mean_difference": -18.8, "mean_absolute_difference_as_percent_of_the_mean_size": 2.7, "mean_absolute_difference_in_changes_between_members_as_percent_of_their_mean_size": 12.0}}}, {"quantity": "the width of the film's window of self-limited growth up to 400 °C, in K (25 for each temperature in it)", "methods_and_checks": ["Our own mean-field simulations of thermal ALD on one face of the film, every 25 °C from 50 to 650 °C, with rate constants from plane-wave DFT: rev-vdW-DF2's structures and vibrations, and each functional's single points. Doses are 10 Pa of the precursor for 2 s and 100 Pa of each co-reactant for 10 s. optB88-vdW is close kin to rev-vdW-DF2, and RPBE has no dispersion, which can give a molecule a false barrier to landing. The model has only the film's own surface and buries free carbon only where a quantity says so, so it can miss the decomposition that ends a real window. It assumes that by-products never return, so that an uphill cycle can run, that a dose of Si or B limits itself, and that just one layer of a compound film can react in a cycle, and mixes freely. It also assumes that H and a co-reactant's own species don't crowd the precursor's, though in DFT's layers they do. Many windows rest on that, so a note gives rev-vdW-DF2's value with shared crowding where it differs. Each cycle has its own list of steps, whose choice can change a carbon-bearing precursor's growth hundreds of times, and decide whether there is any. A full layer can jam, since a step's products need their whole size in it, which can give a false lack of growth. Growth can be very sensitive to those sizes: making one residue 7% smaller cut one cycle's a hundredfold, and giving fragments that differ only in H their own sizes, in place of one, moved some onsets by over 200 K, in several functionals alike. Growth counts as the film's where it's near its composition, the precursor doesn't go on depositing with its residues, and no one foreign solid stays favoured, with over one atom a nm² of its foreign elements on the face, through all the doses (in unlimited growth, the precursor's) of the last cycle, or of most of the last ones where they swing. One usually is after some dose, so a real film may be impure. Growth doesn't count as self-limited where a longer dose of the precursor, or of a co-reactant with Al or Zn, was found to raise the deposit steeply, to several layers. All four functionals put every checked deposition from a halide, a carbonyl or RuO4 too far uphill, by about half of its enthalpy's mean size, so a lack of growth, or etching, may be false even where they agree. This model missed our pass mark against published processes (70% of each outcome right, and temperatures within 50 K, better than guessing their median and 75% in order). So did an earlier version, whose cases guided its changes. It ran at its own doses, on flat faces, and is fitted to no case, but wasn't built blind to any. Growth counted, self-limited or not, at any temperature that the paper tried, unless one foreign solid stayed favoured. The figures are rev-vdW-DF2's. Its new cases are too few for a pass. Of 6 processes that grew the metal, it grew it in 3, but all of those are just old cases with one more dose. In 6 that grew an oxide or a nitride, it grew no metal, but nothing else either. For 7 precursors, its temperatures of decomposition were a mean 219 K from the published ones (42% of the absolute temperature; +162 K with its sign), or 120 K (23%; +40 K) if their carbon can become graphite, against 85 K for guessing their median. Many of the published ones are only upper bounds, and one is disputed. On the old cases, which are no test of the changes, it grew the metal in 19 of the 24 that did (RPBE in 4, and rev-vdW-DF2 in 2 if every adsorbate crowds every other), and wrongly in 3 of the 11 that didn't. It was off by 78 K (16%; +58 K) in 18 lowest reported temperatures of growth, against 47 K for guessing, and by 267 K (50%; +255 K) in 8 of decomposition, or 126 K (24%; +37 K) with graphite, against 86 K. Temperatures outside 50 to 650 °C count as those ends, and without graphite 9 of the 15 precursors didn't decompose below 650 °C. Most of the processes that grew the metal burn the ligands of Ru, Rh or Ir, and none confirms the model's growth from a chloride, or of a silicide or an aluminide. The model also missed our pass mark on published processes for Co, Cu, Ni, Pt, W and four nitrides, with no silicide or aluminide among them. They were listed beforehand, but the model was then changed after runs on closely related cycles, and a few weren't calculated. In rev-vdW-DF2 it grew the metal in 13 of 15 that did (7 if every adsorbate crowds every other, and 4 in RPBE), though two of those were only a Cu precursor's own decomposition. The count stayed at 13 until more of nitrogen's steps were added, which made it 14, but that came after these results had been seen, so the gain is no test. It grew the metal in just 2 of 12 more that had been set aside as poorer tests. It grew a conducting nitride in 2 of 10 that did, and only from 450 °C. Of 28 that gave an oxide, another nitride or nothing, it wrongly grew the conductor in 11 (4 with that crowding), and nothing in 14. With O₂ or O₃ as the only co-reactant, all 12 processes of Co, Cu, Ni and W really gave oxides, but it gave the metal in 7. It was off by a mean 122 K (23% of the absolute temperature; +89 K with its sign) in 11 lowest reported temperatures of growth, most of all on the nitrides, against 79 K for guessing their median. In 11 temperatures of decomposition, many only bounds and none on Cu or Ni, it was off by 264 K (51%; +264 K), or 135 K (26%; +84 K) with graphite, against 66 K. Those figures count as 650 °C the 2 that didn't grow below that, and the 7 that didn't decompose (1 with graphite)."], "members": [{"member": "C49-TiSi₂(021)", "note": "The precursor's carbon has no sink in the model's main runs, so any that stays shuts the face, and limits the growth by assumption. A lack of deposition by the precursor alone, or a window's upper end, is therefore no sign that it's stable. In the other limit, if its carbon can also become graphite with no barrier, which may be too easy, the precursor alone first goes on depositing at 500 °C in rev-vdW-DF2. Only bare C atoms and chains become graphite, so any other fragments can jam the face, and delay that by over 100 K. ", "rev-vdW-DF2": 0.0, "r²SCAN+rVV10": 0.0, "optB88-vdW": 0.0, "RPBE": 0.0}, {"member": "C54-TiSi₂(111)", "note": "The precursor's carbon has no sink in the model's main runs, so any that stays shuts the face, and limits the growth by assumption. A lack of deposition by the precursor alone, or a window's upper end, is therefore no sign that it's stable. In the other limit, if its carbon can also become graphite with no barrier, which may be too easy, the precursor alone first goes on depositing at 475 °C in rev-vdW-DF2. Only bare C atoms and chains become graphite, so any other fragments can jam the face, and delay that by over 100 K. Near or below the simulated amounts of Si*, DFT's layers rebuild the face or react, so their saturation is unsure, and a real face may go on reacting.", "rev-vdW-DF2": 0.0, "r²SCAN+rVV10": 0.0, "optB88-vdW": 0.0, "RPBE": 0.0}, {"member": "C54-TiSi₂(131)", "note": "The precursor's carbon has no sink in the model's main runs, so any that stays shuts the face, and limits the growth by assumption. A lack of deposition by the precursor alone, or a window's upper end, is therefore no sign that it's stable. In the other limit, if its carbon can also become graphite with no barrier, which may be too easy, the precursor alone first goes on depositing at 375 °C in rev-vdW-DF2. Only bare C atoms and chains become graphite, so any other fragments can jam the face, and delay that by over 100 K. Near or below the simulated amounts of Si*, DFT's layers rebuild the face or react, so their saturation is unsure, and a real face may go on reacting.", "rev-vdW-DF2": 0.0, "r²SCAN+rVV10": 0.0, "optB88-vdW": 0.0, "RPBE": 0.0}, {"member": "TiSi(210)", "note": "Any metal from the precursor by itself grows at this compound face's rates, though it would soon cover the face, so such growth may be false. The precursor's carbon has no sink in the model's main runs, so any that stays shuts the face, and limits the growth by assumption. A lack of deposition by the precursor alone, or a window's upper end, is therefore no sign that it's stable. In the other limit, if its carbon can also become graphite with no barrier, which may be too easy, the precursor alone first goes on depositing at 325 °C in rev-vdW-DF2. Only bare C atoms and chains become graphite, so any other fragments can jam the face, and delay that by over 100 K. At 400 °C in optB88-vdW the cycles don't settle, but swing, and their mean is given. Such swings need the model's uniform layer, and may not be real.", "rev-vdW-DF2": 0.0, "r²SCAN+rVV10": 0.0, "optB88-vdW": 0.0, "RPBE": 0.0}, {"member": "Ti₅Si₃(0001)", "note": "The precursor's carbon has no sink in the model's main runs, so any that stays shuts the face, and limits the growth by assumption. A lack of deposition by the precursor alone, or a window's upper end, is therefore no sign that it's stable. In the other limit, if its carbon can also become graphite with no barrier, which may be too easy, the precursor alone still stops up to 650 °C in rev-vdW-DF2. Other residues, or fragments that don't reach bare C, can still shut the face, so that is no sign of stability either. Up to 400 °C the film is etched as TiI4 (which is assumed to be as volatile as TiBr4) in only some functionals (300 to 350 °C in rev-vdW-DF2; 250 to 400 °C in optB88-vdW; 200 to 325 °C in RPBE), so that may be their error.", "rev-vdW-DF2": 0.0, "r²SCAN+rVV10": 0.0, "optB88-vdW": 0.0, "RPBE": 0.0}], "agreement": {"margin": 25.0, "all methods but RPBE": {"on_each_member's_sign": {"agree": 0, "disagree": 0, "too_close_to_tell": 5}, "on_each_pair's_order": {"agree": 0, "disagree": 0, "too_close_to_tell": 10}}, "all methods": {"on_each_member's_sign": {"agree": 0, "disagree": 0, "too_close_to_tell": 5}, "on_each_pair's_order": {"agree": 0, "disagree": 0, "too_close_to_tell": 10}}, "r²SCAN+rVV10 against rev-vdW-DF2": {"on_each_member's_sign": {"agree": 0, "disagree": 0, "too_close_to_tell": 5}, "on_each_pair's_order": {"agree": 0, "disagree": 0, "too_close_to_tell": 10}, "mean_difference": 0.0, "mean_absolute_difference_as_percent_of_the_mean_size": null, "mean_absolute_difference_in_changes_between_members_as_percent_of_their_mean_size": null}, "optB88-vdW against rev-vdW-DF2": {"on_each_member's_sign": {"agree": 0, "disagree": 0, "too_close_to_tell": 5}, "on_each_pair's_order": {"agree": 0, "disagree": 0, "too_close_to_tell": 10}, "mean_difference": 0.0, "mean_absolute_difference_as_percent_of_the_mean_size": null, "mean_absolute_difference_in_changes_between_members_as_percent_of_their_mean_size": null}, "RPBE against rev-vdW-DF2": {"on_each_member's_sign": {"agree": 0, "disagree": 0, "too_close_to_tell": 5}, "on_each_pair's_order": {"agree": 0, "disagree": 0, "too_close_to_tell": 10}, "mean_difference": 0.0, "mean_absolute_difference_as_percent_of_the_mean_size": null, "mean_absolute_difference_in_changes_between_members_as_percent_of_their_mean_size": null}}}]}